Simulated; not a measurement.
{"formula": "Ba7Pd(BO3)6", "space_group": "R-3", "property": "surface energy and band edges", "of": {"face": "(4 -3 -1 1)", "terminations": ["Ba (out of BaO), with O (out of PdO2) at 0.61 Å, O at 0.99 Å, O (out of BaO) at 1.31 Å and 2 O at 1.52 Å beneath it as cut", "Ba (out of BaO), with PdO (out of PdO2) at 0.63 Å, O at 0.99 Å, O (out of BaO) at 1.32 Å and 2 O at 1.53 Å beneath it as cut"]}, "method": {"name": "r²SCAN on a slab", "program": "dft"}, "notes": ["The cut isn't flat, but goes round some atoms.", "The cut breaks 16.5 Ba–O (2.64 to 3.03 Å) and 1.9 Pd–O (2.05 Å) bonds per nm², for the two new faces together.", "The slab's two sides differ, so its energy and stress are their means, and any pair of numbers is in the order of the terminations.", "The slab is bare and stoichiometric. A learned potential (PET-OMat) chose its cut.", "The remaining notes are on the crystal's structure and ground state.", "In our tests on compounds of Rh, Ir, Pd, Pt or Au with oxygen or a halogen, the gap in r²SCAN was typically 30 to 50% narrower than HSE06's, which may itself be too wide."], "caution": "Some of these results are doubtful; see the notes after them.", "values": {"mean_surface_energy_J_per_m2": null, "ionisation_energy_eV": null, "electron_affinity_eV": null}, "structure": {"cell": {"a": 13.068, "c": 9.537}, "sites": [["Ba", "3a", 0, 0, 0], ["Ba", "18f", 0.0365, 0.4678, 0.2994], ["Pd", "3b", 0, 0, 0.5], ["B", "18f", 0.057, 0.1881, 0.2545], ["O", "18f", 0.0096, 0.254, 0.2056], ["O", "18f", 0.0278, 0.1485, 0.3949], ["O", "18f", 0.0345, 0.866, 0.179]], "relaxed_in": "r²SCAN", "starting_structure": "a guess, made by putting other elements into another crystal's structure, and relaxing or resizing it with learned potentials", "slab": {"atoms": 192, "thickness_A": 17.9, "surface_cell": {"a": 9.87, "b": 16.18, "gamma": 81.1}}}, "ground_state": {"method": "r²SCAN", "program": "dft", "energy_above_hull_meV_per_atom": 0, "magnetic_order": "none"}, "notes_on_the_results": {"notes": ["As cut, the slab has an electric field inside, from a polar cut or from charge that passes between its sides, and it wasn't relaxed. Another termination of this face needn't have one. Such a field tilts a slab's levels, and makes its energy depend on its thickness. So its figures are unreliable, and none is given as a value."], "on_the_method": {"known_error": "None applies, since it gives no value."}}, "run_times": {"this_property": ["The learned potential PET-OMat, first guess at the structure, which DFT may not use (32 atoms): 14 s on 4 vCPUs (AMD EPYC).", "The learned potential PET-OMat, screening and relaxations of candidate slabs, 5 runs: from 3.4 min (at most 128 atoms, 1 face) to 25 min (at most 128 atoms, 13 faces) on 16 vCPUs, summing to 48 min.", "r²SCAN single point, 19 runs: from 20 s (64 atoms, 9 k-points, cell with vacuum) to 35 min (192 atoms, 24 k-points, cell with vacuum) on 16 vCPUs, summing to 1.7 h.", "r²SCAN single point, 3 runs (32 atoms): from 15 s (36 k-points) to 51 s (45 k-points) on 4 vCPUs, summing to 81 s.", "r²SCAN relaxation in a fixed cell, 4 runs (4 k-points, cell with vacuum): from 26 s (64 atoms, 8 steps) to 58 s (96 atoms, 7 steps) on 16 vCPUs, summing to 2.5 min.", "r²SCAN single point with band energies, 2 runs (96 atoms, 9 k-points, cell with vacuum): 51 s (bands at 17 k-points) and 4.2 min (bands at 20 k-points) on 16 vCPUs.", "r²SCAN single point with band energies (32 atoms, 3×3×3 k-mesh, bands at 1 k-point): 15 s on 4 vCPUs (Intel Xeon).", "HSE06 single point with band energies (32 atoms, 3×3×3 k-mesh, bands at 2 k-points): 34 s on 16 vCPUs (AMD EPYC).", "HSE06 single point, 2 runs (64 atoms, 4 k-points, cell with vacuum): 1.8 to 2.8 min each on 16 vCPUs (Intel Xeon).", "Together these used 44 vCPU-hours.", "These runs were for 6 cuts of its faces together."]}}